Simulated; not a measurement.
{"series": "Ca at the grain boundaries of Mo (bcc)", "what_changes": "the boundary", "about": "These values are gathered from the members' own records, and the series may have further members that aren't given here. A pair of members is compared in the methods that have both. The methods disagree on it if two put it in opposite orders, each by more than any stated margin, and it's otherwise too close to tell if one is within that margin. Signs are counted likewise. A percentage is null where the mean size is within the margin. Agreement between methods doesn't show that they're right.", "quantities": [{"quantity": "segregation energy, in eV: the guest's lowest form at the boundary less its lowest in the bulk, so negative where it's bound", "methods_and_checks": ["r²SCAN relaxations, from a learned potential's search, with the other methods as single points on those structures, scaled to their own lattices. They're at 0 K, with one guest in a small periodic cell. In our tests on 14 cases in metals, twice the area moved the lowest segregation energy by 0.04 eV on average (6% of the mean size, and at most 0.20 eV), and the change in the work of separation by 0.05 eV on average (5% of the mean size, and at most 0.39 eV). Harder searches on other potentials found a form over 0.05 eV lower, in the bulk or at the boundary, in none of 40 random cases, and on the faces in 1 of 40. This sort missed its lab check, of segregation energies in metals. Differences between guests' enthalpies in one metal were off by 0.43 eV, or 139% of their measured size. The median of three of our higher-energy boundaries stood for a polycrystal. Ours is the lowest site's energy at 0 K, while a measurement is made hot, and averages over many sites."], "members": [{"member": "Σ3 (112)[1-10] symmetric tilt boundary", "r²SCAN": -0.2, "PBEsol": -0.12, "RPBE": -0.16}, {"member": "Σ3 (110) twist boundary", "r²SCAN": -0.07, "PBEsol": 0.0, "RPBE": -0.03}, {"member": "Σ5 (310)[001] symmetric tilt boundary", "r²SCAN": -1.05, "PBEsol": -0.94, "RPBE": -0.98}, {"member": "Σ7 (321)[-111] symmetric tilt boundary", "r²SCAN": -1.78, "PBEsol": -1.61, "RPBE": -1.71}, {"member": "Σ3 (111)[1-10] symmetric tilt boundary", "r²SCAN": -1.29, "PBEsol": -1.04, "RPBE": -1.19}, {"member": "Σ9 (114)[1-10] symmetric tilt boundary", "r²SCAN": -2.55, "PBEsol": -2.34, "RPBE": -2.42}, {"member": "Σ5 (210)[001] symmetric tilt boundary", "r²SCAN": -1.54, "PBEsol": -1.29, "RPBE": -1.43}, {"member": "Σ5 (001) twist boundary", "r²SCAN": -1.15, "PBEsol": -0.94, "RPBE": -1.03}], "agreement": {"margin": 0.05, "all methods": {"on_each_member's_sign": {"agree": 7, "disagree": 0, "too_close_to_tell": 1}, "on_each_pair's_order": {"agree": 27, "disagree": 0, "too_close_to_tell": 1}}, "PBEsol against r²SCAN": {"on_each_member's_sign": {"agree": 7, "disagree": 0, "too_close_to_tell": 1}, "on_each_pair's_order": {"agree": 27, "disagree": 0, "too_close_to_tell": 1}, "mean_difference": 0.169, "mean_absolute_difference_as_percent_of_the_mean_size": 14.0, "mean_absolute_difference_in_changes_between_members_as_percent_of_their_mean_size": 9.1}, "RPBE against r²SCAN": {"on_each_member's_sign": {"agree": 7, "disagree": 0, "too_close_to_tell": 1}, "on_each_pair's_order": {"agree": 27, "disagree": 0, "too_close_to_tell": 1}, "mean_difference": 0.085, "mean_absolute_difference_as_percent_of_the_mean_size": 7.1, "mean_absolute_difference_in_changes_between_members_as_percent_of_their_mean_size": 4.4}}}, {"quantity": "change in the ideal work of separation, in eV for each guest, when the boundary is parted into two free faces, with the guest in its lowest form on or just under either face", "methods_and_checks": ["r²SCAN relaxations, from a learned potential's search, with the other methods as single points on those structures, scaled to their own lattices. They're at 0 K, with one guest in a small periodic cell. In our tests on 14 cases in metals, twice the area moved the lowest segregation energy by 0.04 eV on average (6% of the mean size, and at most 0.20 eV), and the change in the work of separation by 0.05 eV on average (5% of the mean size, and at most 0.39 eV). Harder searches on other potentials found a form over 0.05 eV lower, in the bulk or at the boundary, in none of 40 random cases, and on the faces in 1 of 40. This sort passed its lab check, of the sign of a guest's effect on cohesion in metals. Most of those measurements are loose, and the size of the change is unchecked."], "members": [{"member": "Σ3 (112)[1-10] symmetric tilt boundary", "r²SCAN": -3.97, "PBEsol": -3.9, "RPBE": -3.75}, {"member": "Σ3 (110) twist boundary", "r²SCAN": -3.83, "PBEsol": -3.75, "RPBE": -3.64}, {"member": "Σ5 (310)[001] symmetric tilt boundary", "r²SCAN": -3.5, "PBEsol": -3.46, "RPBE": -3.3}, {"member": "Σ7 (321)[-111] symmetric tilt boundary", "r²SCAN": -2.69, "PBEsol": -2.71, "RPBE": -2.48}, {"member": "Σ3 (111)[1-10] symmetric tilt boundary", "r²SCAN": -3.25, "PBEsol": -3.31, "RPBE": -3.06}, {"member": "Σ9 (114)[1-10] symmetric tilt boundary", "r²SCAN": -1.94, "PBEsol": -2.03, "RPBE": -1.8}, {"member": "Σ5 (210)[001] symmetric tilt boundary", "r²SCAN": -3.2, "PBEsol": -3.31, "RPBE": -3.03}, {"member": "Σ5 (001) twist boundary", "note": "The host's moves on the faces count from a stored cell, which moves by up to 0.5 Å with no guest.", "r²SCAN": -3.48, "PBEsol": -3.6, "RPBE": -3.36}], "agreement": {"margin": 0.05, "all methods": {"on_each_member's_sign": {"agree": 8, "disagree": 0}, "on_each_pair's_order": {"agree": 26, "disagree": 0, "too_close_to_tell": 2}}, "PBEsol against r²SCAN": {"on_each_member's_sign": {"agree": 8, "disagree": 0}, "on_each_pair's_order": {"agree": 26, "disagree": 0, "too_close_to_tell": 2}, "mean_difference": -0.0262, "mean_absolute_difference_as_percent_of_the_mean_size": 2.3, "mean_absolute_difference_in_changes_between_members_as_percent_of_their_mean_size": 13.0}, "RPBE against r²SCAN": {"on_each_member's_sign": {"agree": 8, "disagree": 0}, "on_each_pair's_order": {"agree": 26, "disagree": 0, "too_close_to_tell": 2}, "mean_difference": 0.18, "mean_absolute_difference_as_percent_of_the_mean_size": 5.6, "mean_absolute_difference_in_changes_between_members_as_percent_of_their_mean_size": 5.4}}}]}